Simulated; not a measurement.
{"formula": "BeIn2Se4", "space_group": "I-4", "property": "Bader charges", "method": {"name": "r²SCAN+rVV10, with Bader's analysis of the density", "program": "our DFT code", "known_error": "In our tests on over 100 crystals, our DFT code's and VASP's mean charges of an element differed by 0.01 e in the median, and by about 0.3 e at most, in perchlorates, where our DFT code's match a calculation with all the electrons."}, "notes": ["A Bader charge is not an oxidation state: in a salt it's usually smaller, and in an alloy it also counts how the atoms share the space.", "Our own script averages the atoms' charges, and gives any maximum of the density on a bond between two like atoms of a non-metal or metalloid to those atoms.", "The remaining notes are on the crystal's structure and ground state.", "The gap in r²SCAN+rVV10 is typically 20 to 30% too narrow, by our tests."], "structure": {"cell": {"a": 5.555, "c": 11.368}, "sites": [["Be", "2a", 0, 0, 0], ["In", "2b", 0, 0, 0.5], ["In", "2c", 0, 0.5, 0.25], ["Se", "8g", 0.1982, 0.2473, 0.8756]], "relaxed_in": "r²SCAN+rVV10", "starting_structure": "a guess, made by putting other elements into another crystal's structure, and relaxing or resizing it with learned potentials"}, "values": {"mean_charges_e": {"Be": 1.63, "In": 1.12, "Se": -0.97}, "mean_basin_volumes_Å3": {"Be": 2.5, "In": 20.5, "Se": 33.0}}, "ground_state": {"method": "r²SCAN+rVV10", "program": "our DFT code", "energy_above_hull_meV_per_atom": 1, "magnetic_order": "none"}, "run_times": {"this_property": ["Our DFT code, r²SCAN+rVV10 single point with Bader charges (7 atoms, 245 k-points): 39 s on 4 vCPUs (Intel Xeon)."]}}